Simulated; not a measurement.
{"formula": "Sc2HfRh9", "space_group": "P4/mmm", "property": "plasma frequency and Fermi velocity", "method": {"name": "r²SCAN", "program": "The DFT code and BoltzTraP2 26.3.1", "known_error": "In our tests on 28 metals, its plasma frequencies missed the measured ones by 13% in the median and were mostly too high, most of all in the magnets Fe and FeSn, at 1.7 and 2.6 times the measured."}, "notes": ["BoltzTraP2 interpolated the bands from 1836 irreducible k-points. The sums over the Fermi surface are at 300 K, without spin–orbit coupling. The plasma frequency is Drude's, unscreened. All electrons are taken to have one mean free path λ, which isn't calculated. Correlations that make electrons heavier are left out."], "structure": {"cell": {"a": 3.906, "c": 11.693}, "sites": [["Sc", "2g", 0, 0, 0.3335], ["Hf", "1a", 0, 0, 0], ["Rh", "1c", 0.5, 0.5, 0], ["Rh", "2e", 0, 0.5, 0.5], ["Rh", "2h", 0.5, 0.5, 0.3339], ["Rh", "4i", 0, 0.5, 0.1667]], "relaxed_in": "r²SCAN", "starting_structure": "a guess, made by putting other elements into another crystal's structure, and relaxing or resizing it with learned potentials"}, "values": {"plasma_frequency_eV": 5.49, "rms_fermi_velocity_1e5_m_per_s": 4.4, "resistivity_times_mean_free_path_1e-16_ohm_m2": 8.0, "lowest_plasma_frequency_eV": 5.22, "highest_plasma_frequency_eV": 5.63, "resistivity_times_mean_free_path_along_best_axis_1e-16_ohm_m2": 7.62, "resistivity_times_mean_free_path_along_worst_axis_1e-16_ohm_m2": 8.89}, "ground_state": {"method": "r²SCAN", "program": "dft", "energy_above_hull_meV_per_atom": 0, "magnetic_order": "none"}, "notes_on_the_results": {"notes": ["The plasma frequency is 5.63 eV in the ab plane and 5.22 along c, with a root mean square of 5.49. On their own k-mesh, these sums have 0.89 states per eV and atom at the Fermi level.", "The resistivity times λ is 7.62 × 10⁻¹⁶ Ω m² in the ab plane and 8.89 along c, with a harmonic mean of 8.00."]}, "run_times": {"this_property": ["r²SCAN single point with band energies (12 atoms, 256 k-points, bands at 56 k-points): 22 s on 4 vCPUs (AMD EPYC).", "r²SCAN single point with band energies, 10 runs (12 atoms, 256 k-points): from 12 s (bands at 126 k-points) to 28 s (bands at 760 k-points) on 16 vCPUs (AMD EPYC), summing to 3.6 min.", "BoltzTraP2, band interpolation and Boltzmann transport, 5 runs (12 atoms, 14 bands): from 6 s (126 irreducible k-points) to 46 s (1,836 irreducible k-points) on 4 vCPUs (AMD EPYC), summing to 79 s.", "Together these used 65 vCPU-minutes."]}}